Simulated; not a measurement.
{"material": "P-6m2 TaN(10-10) on P3₁21 Te(10-10)", "family": "metals on semiconductors and insulators", "design": {"substrate": "Te", "film": "TaN P-6m2", "fit": 1}, "method": "One abrupt interface between two stoichiometric slabs in vacuum, at 0 K, with the film strained to the substrate. Each crystal was relaxed beforehand in r²SCAN+rVV10 in VASP. The learned potential PET-MAD ranked its faces and endings, and with D3 chose the arrangement, and but for a ferromagnet set the film's thinning and inner displacements and each slab's far face, which DFT holds as they are. r²SCAN+rVV10 in our DFT code (PAW, 480 eV, dipole correction) relaxed up to 6 Å on each side of the interface, and the same atoms of each slab alone, for up to three pairs of endings. The values are those of the pair with the highest work of separation less what its two cuts cost in the potential. Band edges are those of the unstrained bulk crystals in HSE06, plus any spin–orbit shift from r²SCAN in VASP, lined up by the atoms' potentials in each slab's middle, and followed to the interface along any field there.", "check_against_measurements": {"summary": "The barriers were compared with published measurements on 249 pairs, whatever face was measured and with a pair's two barriers related by its measured gap, and were 0.45 eV off for electrons and 0.53 for holes (root mean square), with the largest misses on wide gaps. Their differences between two substrates under one metal beat predicting none, though for electrons only narrowly without the gaps of over 5 eV, but those between two metals on one substrate didn't: they were 0.44 eV off against 0.38, though 70% of those measured at 0.2 eV or more had the right sign. The works were compared with those of 62 pairs, mostly from liquid drops on ceramics or glass and then raised by 28% (the median by which the solid metals' calculated surface energies exceed their liquids' measured surface tensions), and were 0.76 J/m² too high on average, most of all on nitrides, SiC and diamond, and their differences were worse than predicting none (1.04 against 0.54 J/m²). The dipole is unchecked. Where two metals' barriers were calculated to differ by 0.65 eV or more, the measured difference was typically a third of that, so a ranking of metals is the calculation's, and may not hold in real contacts. The 25 electron barriers that were calculated at 0.6 eV or less, with 1.5 eV or more for holes, were 0.5 eV too low on average. About a fifth of the library was added after this comparison: most of its magnets, ordered alloys and semimetals, every crystal of over 24 atoms, and those with Pr, Nd or a noble gas. Eleven electron barriers with those metals, seven of them Cr's, were then 0.77 eV off, or 0.43 without Cr on BN, which was 2.2 eV too low. Three more were stopped unfinished.", "properties": {"electron barrier": {"bar": "missed, with an error in a change of substrate of 0.63 eV, against a bar of 0.40 and 1.31 for predicting no change", "least_change_taken_as_resolved": "0.65 eV"}, "hole barrier": {"bar": "missed, with an error in a change of substrate of 0.80 eV, against a bar of 0.40 and 1.71 for predicting no change", "least_change_taken_as_resolved": "0.8 eV"}}, "failed": {"a barrier's change between two metals on one substrate": "an error of 0.44 eV, against a bar of 0.40 and 0.38 for predicting no change", "work of separation": "an error in a change of 1.04 J/m², against a bar of 0.45 and 0.54 for predicting no change"}}, "known_limit": "Against measurements of liquid metals on crystals with a gap, this method's works of separation did worse than predicting no change. They are those of ideal, clean faces, and can be many times the measured ones, above all on diamond, SiC and nitrides.", "warnings": ["Nothing tests whether the two crystals would react, or whether this interface could be grown. Other faces, endings or oxygen contents can give very different values."], "caution": "Some of these results are doubtful; see the notes after them.", "substrate": {"formula": "Te", "space_group": "P3_121", "lattice_lengths_A": [4.467, 4.467, 5.95], "face": "(10-10)", "cells_in_the_ending": 1, "outer_planes_before_relaxing": "Te, Te at 1.0 Å, Te at 2.1 Å", "hse06_gap_eV": 0.41, "spin_orbit_coupling_included": true, "bare_ionisation_energy_eV": 4.7, "bare_electron_affinity_eV": 4.29}, "film": {"formula": "TaN", "space_group": "P-6m2", "lattice_lengths_A": [2.931, 2.931, 2.881], "face": "(10-10)", "cells_in_the_ending": 1, "outer_planes_before_relaxing": "N, Ta at 0.8 Å, N at 2.5 Å", "bare_work_function_eV": 5.41}, "fit": "6 cells of TaN(10-10) on 2 of Te(10-10), with [0001] along [0001], in 53.2 Å² and 96 atoms; the film is strained by +3.3% and +1.6% in the plane and −0.8% along its normal", "values": {"electron_barrier_eV": 0.52, "hole_barrier_eV": -0.11, "work_of_separation_J_per_m2": 0.47, "shortest_distance_across_A": 2.7, "interface_dipole_eV": 0.6}, "standard_errors": {"electron_barrier_eV": 0.2, "hole_barrier_eV": 0.2}, "definitions": {"electron_barrier_eV": "The substrate's conduction edge less the Fermi level.", "hole_barrier_eV": "The Fermi level less the substrate's valence edge.", "work_of_separation_J_per_m2": "The energy to part the interface into two relaxed slabs, with the film still strained.", "shortest_distance_across_A": "The shortest distance between an atom of the substrate and one of the film.", "interface_dipole_eV": "How far joining raises the film's levels against the substrate's, from where a common vacuum level puts them.", "standard_errors": "Rough allowances for tied endings, a field in a slab or charge in r²SCAN's bands. They aren't statistical, and leave out the method's own error."}, "search": ["the learned potential PET-MAD, with D3's dispersion, relaxed 32 placings, and has a work of separation of 0.46 J/m² for this one", "Te ends, before relaxing and in one cell of its face, in Te, Te at 1.0 Å, Te at 2.1 Å", "TaN ends, before relaxing and in one cell of its face, in N, Ta at 0.8 Å, N at 2.5 Å"], "other_endings": [], "bonding": "shortest distance across 2.70 Å (N–Te, the film's atom first); contacts within 1.17 times their covalent radii and 0.7 Å of both atoms' shortest: Ta–Te 3.8 per nm² at 3.21–3.26 Å", "structure": {"cell_A": [[0.0, 5.95, 0.0], [-8.933, 0.0, 0.0], [0.0, 0.0, 48.0]], "symbols": "Te Te Te Te Te Te Te Te Te Te Te Te Te Te Te Te Te Te Te Te Te Te Te Te Te Te Te Te Te Te Te Te Te Te Te Te Ta N Ta N Ta N Ta N Ta N Ta N Ta N Ta N Ta N Ta N Ta N Ta N Ta N Ta N Ta N Ta N Ta N Ta N Ta N Ta N Ta N Ta N Ta N Ta N Ta N Ta N Ta N Ta N Ta N Ta N", "substrate_atoms": 36, "positions_from_the_learned_potential_A": [[-1.72, 5.84, 6.69], [-3.4, 1.9, 7.61], [-1.65, 3.88, 8.72], [-3.89, 5.94, 10.61], [-1.18, 1.98, 11.63], [-3.87, 3.97, 12.65], [-1.64, 0.0, 14.47], [-3.42, 1.98, 15.5], [-1.64, 3.97, 16.52], [-3.87, 0.0, 18.34], [-1.18, 1.98, 19.36], [-3.87, 3.97, 20.39], [-1.64, 0.0, 22.21], [-3.42, 1.98, 23.23], [-1.67, 3.96, 24.25], [-3.89, 0.04, 26.22], [-1.16, 2.05, 27.27], [-4.05, 4.05, 28.29], [-6.18, 5.84, 6.69], [-7.86, 1.9, 7.61], [-6.12, 3.88, 8.72], [-8.36, 5.94, 10.61], [-5.65, 1.98, 11.63], [-8.34, 3.97, 12.65], [-6.11, 0.0, 14.47], [-7.88, 1.98, 15.5], [-6.11, 3.97, 16.52], [-8.34, 0.0, 18.34], [-5.65, 1.98, 19.36], [-8.34, 3.97, 20.39], [-6.11, 0.0, 22.21], [-7.88, 1.98, 23.23], [-6.13, 3.99, 24.28], [-8.4, 0.12, 26.1], [-5.64, 1.96, 27.27], [-8.23, 4.03, 28.02], [-2.27, 4.4, 41.31], [-3.76, 5.88, 40.54], [-3.76, 4.39, 38.85], [-5.25, 5.88, 38.01], [-2.27, 4.39, 36.34], [-3.76, 5.88, 35.5], [-3.76, 4.39, 33.81], [-5.25, 5.88, 32.99], [-5.26, 4.4, 31.2], [-3.74, 5.89, 30.65], [-8.23, 4.4, 41.31], [-0.78, 5.88, 40.54], [-0.78, 4.39, 38.85], [-2.27, 5.88, 38.01], [-8.23, 4.39, 36.34], [-0.78, 5.88, 35.5], [-0.78, 4.39, 33.81], [-2.27, 5.88, 33.0], [-2.25, 4.4, 31.26], [-0.79, 5.89, 30.65], [-5.25, 4.4, 41.31], [-6.74, 5.88, 40.54], [-6.74, 4.39, 38.85], [-8.23, 5.88, 38.01], [-5.25, 4.39, 36.34], [-6.74, 5.88, 35.5], [-6.74, 4.39, 33.81], [-8.22, 5.88, 33.0], [-8.23, 4.4, 31.19], [-6.74, 5.89, 30.63], [-2.27, 1.42, 41.31], [-3.76, 2.91, 40.54], [-3.76, 1.42, 38.85], [-5.25, 2.91, 38.01], [-2.27, 1.42, 36.34], [-3.76, 2.91, 35.5], [-3.76, 1.42, 33.81], [-5.25, 2.9, 32.99], [-5.26, 1.41, 31.22], [-3.75, 2.89, 30.66], [-8.23, 1.42, 41.31], [-0.78, 2.91, 40.54], [-0.78, 1.42, 38.85], [-2.27, 2.91, 38.01], [-8.23, 1.42, 36.34], [-0.78, 2.91, 35.5], [-0.78, 1.42, 33.82], [-2.27, 2.91, 33.0], [-2.24, 1.41, 31.23], [-0.8, 2.89, 30.65], [-5.25, 1.42, 41.31], [-6.74, 2.91, 40.54], [-6.74, 1.42, 38.85], [-8.23, 2.91, 38.01], [-5.25, 1.42, 36.34], [-6.74, 2.91, 35.5], [-6.74, 1.42, 33.81], [-8.22, 2.91, 33.0], [-8.22, 1.41, 31.25], [-6.74, 2.88, 30.63]], "relaxed_positions_A": [[-1.72, 5.84, 6.69], [-3.4, 1.9, 7.61], [-1.65, 3.88, 8.72], [-3.89, 5.94, 10.61], [-1.18, 1.98, 11.63], [-3.87, 3.97, 12.65], [-1.64, 0.0, 14.47], [-3.42, 1.98, 15.5], [-1.64, 3.97, 16.52], [-3.87, 0.0, 18.34], [-1.18, 1.98, 19.36], [-3.87, 3.97, 20.39], [-1.64, 0.0, 22.21], [-3.42, 1.98, 23.23], [-1.65, 3.96, 24.25], [-3.87, 0.02, 26.13], [-1.21, 2.0, 27.2], [-4.02, 4.03, 28.23], [-6.18, 5.84, 6.69], [-7.86, 1.9, 7.61], [-6.12, 3.88, 8.72], [-8.36, 5.94, 10.61], [-5.65, 1.98, 11.63], [-8.34, 3.97, 12.65], [-6.11, 0.0, 14.47], [-7.88, 1.98, 15.5], [-6.11, 3.97, 16.52], [-8.34, 0.0, 18.34], [-5.65, 1.98, 19.36], [-8.34, 3.97, 20.39], [-6.11, 0.0, 22.21], [-7.88, 1.98, 23.23], [-6.11, 3.98, 24.27], [-8.39, 0.08, 26.08], [-5.64, 1.95, 27.18], [-8.27, 3.98, 28.01], [-2.28, 4.38, 41.3], [-3.77, 5.87, 40.53], [-3.77, 4.38, 38.84], [-5.26, 5.87, 38.0], [-2.28, 4.38, 36.33], [-3.77, 5.87, 35.49], [-3.77, 4.38, 33.81], [-5.26, 5.87, 32.98], [-5.27, 4.38, 31.22], [-3.75, 5.87, 30.67], [-8.24, 4.38, 41.3], [-0.79, 5.87, 40.53], [-0.79, 4.38, 38.84], [-2.28, 5.87, 38.0], [-8.24, 4.38, 36.33], [-0.79, 5.87, 35.49], [-0.79, 4.38, 33.81], [-2.28, 5.87, 32.99], [-2.26, 4.39, 31.26], [-0.8, 5.87, 30.67], [-5.26, 4.38, 41.3], [-6.75, 5.87, 40.53], [-6.75, 4.38, 38.84], [-8.24, 5.87, 38.0], [-5.26, 4.38, 36.33], [-6.75, 5.87, 35.49], [-6.75, 4.38, 33.8], [-8.23, 5.87, 32.98], [-8.24, 4.38, 31.19], [-6.75, 5.88, 30.64], [-2.28, 1.41, 41.3], [-3.77, 2.89, 40.53], [-3.77, 1.4, 38.84], [-5.26, 2.89, 38.0], [-2.28, 1.41, 36.33], [-3.77, 2.89, 35.49], [-3.77, 1.41, 33.81], [-5.26, 2.9, 32.98], [-5.27, 1.39, 31.23], [-3.77, 2.88, 30.66], [-8.24, 1.41, 41.3], [-0.79, 2.89, 40.53], [-0.79, 1.4, 38.84], [-2.28, 2.89, 38.0], [-8.24, 1.41, 36.33], [-0.79, 2.89, 35.49], [-0.79, 1.41, 33.81], [-2.28, 2.9, 32.99], [-2.26, 1.4, 31.24], [-0.8, 2.88, 30.68], [-5.26, 1.41, 41.3], [-6.75, 2.89, 40.53], [-6.75, 1.4, 38.84], [-8.24, 2.89, 38.0], [-5.26, 1.41, 36.33], [-6.75, 2.89, 35.49], [-6.75, 1.4, 33.81], [-8.23, 2.89, 32.99], [-8.23, 1.4, 31.25], [-6.75, 2.87, 30.66]], "largest_force_eV_per_A": 0.019}, "notes_on_the_results": {"warnings": ["The Fermi level has reached r²SCAN's own valence band, whose carriers hold it back, so the barriers are less sure. The edges are read just behind the relaxed atoms.", "A negative barrier's size isn't reliable, since the edges were corrected after the charge had settled, and the k-mesh misses the band's extremum. It means that there is little or no barrier, and that the other is about the gap."]}, "run_times": ["structure search with the learned potential PET-MAD and D3 (96 atoms): 135 s on 16 vCPUs (AMD EPYC).", "r²SCAN+rVV10 potentials and edges of a bulk crystal in our DFT code (3 atoms): 4 s on 16 vCPUs (AMD EPYC).", "HSE06 band edges of a bulk crystal in our DFT code (3 atoms): 7 s on 16 vCPUs (AMD EPYC).", "r²SCAN+rVV10 relaxation of a slab in our DFT code, 3 runs (36 to 96 atoms): 25 to 337 s each on 16 vCPUs (AMD EPYC).", "r²SCAN+rVV10 single point of a slab in our DFT code, 3 runs (36 to 96 atoms): 55 to 238 s each on 16 vCPUs (AMD EPYC, Intel Xeon)."]}